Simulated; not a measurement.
{"series": "Local modes of an interstitial H paired with another defect, in zinc-blende BAs", "what_changes": "the partner, with the pair's charge", "about": "These values are gathered from the members' own records, and the series may have further members that aren't given here. A pair of members is compared in the methods that have both. The methods disagree on it if two put it in opposite orders, each by more than any stated margin, and it's otherwise too close to tell if one is within that margin. Signs are counted likewise. A percentage is null where the mean size is within the margin. Agreement between methods doesn't show that they're right.", "quantities": [{"quantity": "the harmonic wavenumber of the highest local vibrational mode of the defect's light atoms and their neighbours, in cm⁻¹", "methods_and_checks": ["Plane-wave PAW DFT in VASP, by finite displacements, in cells of 64 to 224 sites. Each method relaxes the defect itself, on one fixed lattice. A mode counts as local only outside the host's phonon bands, so a defect with none may still vibrate faster than one whose mode lies in a gap between them. Another method's value is for the mode that is highest in r²SCAN, though it may not be that method's own highest. It's r²SCAN's value times their ratio, which may be from a smaller cell or fewer k-points. A small v is a vacancy. For modes of H, r²SCAN passed a check against 43 measured lines, mostly stretches, in Si, Ge, III–V and II–VI compounds and oxides. Taking the anharmonic fundamental where one is given, it was 3.3% off on average and 12% at worst, and its changes between defects in one host were 15% off, with the right sign in all 61 that were over 3%. Ten of those stretches have only a harmonic value, which was 5% too high on average. With the same anharmonic shifts, HSE06 was about 4% off (mostly too high), PBEsol 6% (mostly too low) and RPBE 3%."], "members": [{"member": "v_As–H_i(+1)", "note": "In r²SCAN it lies 237% above the host's phonon bands. The light atom with the largest share is H (92%), which is nearest to B at 1.20 Å.", "r²SCAN": 2467.0, "HSE06": 2484.0, "PBEsol": 2348.0, "RPBE": 2427.0}, {"member": "v_B–H_i(-2)", "note": "In r²SCAN it lies 176% above the host's phonon bands. The light atom with the largest share is H (99%), which is nearest to As at 1.51 Å. Its form may be metastable in r²SCAN. It's sensitive to the cell's size.", "r²SCAN": 2019.0, "PBEsol": 1823.0, "RPBE": 1928.0}, {"member": "v_B–H_i(0)", "note": "In r²SCAN it lies 192% above the host's phonon bands. The light atom with the largest share is H (99%), which is nearest to As at 1.50 Å.", "r²SCAN": 2134.0, "HSE06": 2157.0, "PBEsol": 1961.0, "RPBE": 2044.0}, {"member": "H_i–H_i(0)", "note": "In r²SCAN it lies 258% above the host's phonon bands. The light atom with the largest share is H (93%), which is nearest to B at 1.18 Å.", "r²SCAN": 2621.0, "HSE06": 2642.0, "PBEsol": 2466.0, "RPBE": 2522.0}, {"member": "Be_B–H_i(0)", "note": "In r²SCAN it lies 156% above the host's phonon bands. The light atom with the largest share is H (93%), which is nearest to Be at 1.39 Å and As at 1.64 Å.", "r²SCAN": 1870.0, "HSE06": 1892.0, "PBEsol": 1819.0, "RPBE": 1860.0}, {"member": "C_As–H_i(-1)", "note": "In r²SCAN it lies 196% above the host's phonon bands. The light atom with the largest share is H (91%), which is nearest to B at 1.21 Å.", "r²SCAN": 2165.0, "HSE06": 2196.0, "PBEsol": 1606.0, "RPBE": 1948.0}, {"member": "C_As–H_i(0)", "note": "In r²SCAN it lies 152% above the host's phonon bands. The light atom with the largest share is H (98%), which is nearest to C at 1.23 Å and B at 1.42 Å.", "r²SCAN": 1845.0, "HSE06": 1890.0, "PBEsol": 1830.0, "RPBE": 1836.0}, {"member": "Si_As–H_i(0)", "note": "In r²SCAN it lies 256% above the host's phonon bands. The light atom with the largest share is H (96%), which is nearest to B at 1.22 Å and Si at 1.57 Å.", "r²SCAN": 2602.0, "HSE06": 2616.0, "PBEsol": 2423.0, "RPBE": 2520.0}, {"member": "Si_B–H_i(0)", "note": "In r²SCAN it lies 161% above the host's phonon bands. The light atom with the largest share is H (98%), which is nearest to Si at 1.53 Å.", "r²SCAN": 1911.0, "HSE06": 1888.0, "PBEsol": 1739.0, "RPBE": 1807.0}, {"member": "As_B–H_i(+1)", "note": "In r²SCAN it lies 182% above the host's phonon bands. The light atom with the largest share is H (99%), which is nearest to As at 1.53 Å.", "r²SCAN": 2061.0, "HSE06": 2072.0, "PBEsol": 1914.0, "RPBE": 1944.0}, {"member": "As_B–H_i(-1)", "note": "In r²SCAN it lies 154% above the host's phonon bands. The light atom with the largest share is H (99%), which is nearest to As at 1.58 Å.", "r²SCAN": 1855.0, "HSE06": 1848.0, "PBEsol": 1685.0, "RPBE": 1725.0}, {"member": "As_B–H_i(0)", "note": "In r²SCAN it lies 155% above the host's phonon bands. The light atom with the largest share is H (99%), which is nearest to As at 1.57 Å.", "r²SCAN": 1863.0, "HSE06": 1871.0, "PBEsol": 1708.0, "RPBE": 1742.0}], "agreement": {"margin": 10.0, "all methods": {"on_each_member's_sign": {"agree": 12, "disagree": 0}, "on_each_pair's_order": {"agree": 48, "disagree": 12, "too_close_to_tell": 6}}, "PBEsol against r²SCAN": {"on_each_member's_sign": {"agree": 12, "disagree": 0}, "on_each_pair's_order": {"agree": 49, "disagree": 12, "too_close_to_tell": 5}, "mean_difference": -174.0, "mean_absolute_difference_as_percent_of_the_mean_size": 8.2, "mean_absolute_difference_in_changes_between_members_as_percent_of_their_mean_size": 36.5}, "RPBE against r²SCAN": {"on_each_member's_sign": {"agree": 12, "disagree": 0}, "on_each_pair's_order": {"agree": 57, "disagree": 4, "too_close_to_tell": 5}, "mean_difference": -92.5, "mean_absolute_difference_as_percent_of_the_mean_size": 4.4, "mean_absolute_difference_in_changes_between_members_as_percent_of_their_mean_size": 19.2}, "HSE06 against r²SCAN": {"on_each_member's_sign": {"agree": 11, "disagree": 0}, "on_each_pair's_order": {"agree": 48, "disagree": 1, "too_close_to_tell": 6}, "mean_difference": 14.7, "mean_absolute_difference_as_percent_of_the_mean_size": 0.9, "mean_absolute_difference_in_changes_between_members_as_percent_of_their_mean_size": 6.0}}}]}